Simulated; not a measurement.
{"formula": "CaY2Si2S8", "space_group": "Cc", "property": "orbital make-up of the electronic states", "method": {"name": "r²SCAN, with Löwdin's projections of the states", "program": "our DFT code", "known_error": "In our tests on 61 crystals, our DFT code and VASP agreed within 0.05 eV on a centre and 1 point on a share nine times in ten, but another choice of orbitals often changes a share by 10 to 60% of itself, and typically moves a centre by 0.1 eV, or by 0.3 for an early metal's d and 0.7 for a metal's p."}, "notes": ["Our DFT code projects the states on free atoms' orbitals, made orthogonal by Löwdin's method, and our own script averages over energy, so counts and shares are approximate.", "A shell's centre is the mean energy of the middle 80% of its filled states, over all its element's atoms, and its marks are the means around their 10% and 90% points. Its count includes its share of the bonds, so a formally empty shell has one too.", "Energies are from the valence-band top, and states are counted down to −17 eV. A shell may have gaps between its marks, so its centre is a mean and needn't be a level. Weight in a distant band can pull a mark far out, and the centre too.", "The shares of the highest filled and the lowest empty state are means over any states that are degenerate with them. Those within 0.3 eV can differ, since a flatter band nearby can outweigh that state.", "The rest of the states lies in shells that aren't named, such as most elements' outer s, or in no orbital, as between the atoms. Most metals' empty p shells aren't projected on, so their neighbours' counts and shares take in part of that weight.", "The empty d shell of Ca is projected on for the shares, and not for the counts.", "The d shells of Ca and Y are wide enough to take in part of the neighbours' states, so their weight in the filled states can be too high.", "The remaining notes are on the crystal's structure and ground state.", "The gap in r²SCAN is typically 20 to 30% too narrow, by our tests."], "structure": {"cell": {"a": 15.19, "b": 8.935, "c": 9.961, "beta": 120.45}, "sites": [["Ca", "4a", 0, 0.0752, 0], ["Y", "4a", 0.1661, 0.4325, 0.4824], ["Y", "4a", 0.3204, 0.0993, 0.9935], ["Si", "4a", 0.0773, 0.2625, 0.7179], ["Si", "4a", 0.2551, 0.2392, 0.2664], ["S", "4a", 0.0951, 0.0502, 0.8198], ["S", "4a", 0.1069, 0.3223, 0.182], ["S", "4a", 0.2263, 0.3467, 0.7924], ["S", "4a", 0.26, 0.0155, 0.2013], ["S", "4a", 0.3263, 0.3711, 0.1696], ["S", "4a", 0.3324, 0.2503, 0.5132], ["S", "4a", 0.494, 0.2414, 0.9708], ["S", "4a", 0.4981, 0.0934, 0.2878]], "relaxed_in": "r²SCAN", "starting_structure": "a guess, made by putting other elements into another crystal's structure, and relaxing or resizing it with learned potentials"}, "values": {"filled_shells": {"Y 4d": {"electrons_per_atom": 1.6, "centre_eV": null, "lower_mark_eV": null, "upper_mark_eV": -0.7}, "Si 3p": {"electrons_per_atom": 2.2, "centre_eV": null, "lower_mark_eV": null, "upper_mark_eV": -2.8}, "S 3p": {"electrons_per_atom": 4.8, "centre_eV": -2.14, "lower_mark_eV": -4.6, "upper_mark_eV": -0.5}}, "shares_within_0.3_eV_of_the_valence_band_top_percent": {"S 3p": 91, "Y 4d": 3, "Ca 3d": 2, "Si 3p": 1, "the rest": 3}, "shares_within_0.3_eV_of_the_conduction_band_bottom_percent": {"Y 4d": 68, "S 3p": 8, "Ca 3d": 4, "Si 3p": 2, "the rest": 18}, "shares_of_the_highest_filled_state_percent": {"S 3p": 91, "Y 4d": 3, "Ca 3d": 3, "the rest": 3}, "shares_of_the_lowest_empty_state_percent": {"Y 4d": 63, "S 3p": 9, "Ca 3d": 5, "Si 3p": 2, "the rest": 22}}, "ground_state": {"method": "r²SCAN", "program": "our DFT code", "energy_above_hull_meV_per_atom": 4, "magnetic_order": "none"}, "notes_on_the_results": {"notes": ["Part of Y 4d lies far down, among the s bands, which pull its lower mark down to −11.7 eV, and can pull its centre too, which comes out at −3.24 eV, so neither is given as a value.", "Part of Si 3p lies far down, among the s bands, which pull its lower mark down to −12.3 eV, and can pull its centre too, which comes out at −6.79 eV, so neither is given as a value."]}, "run_times": {"this_property": ["Our DFT code, r²SCAN single point with density of states, 2 runs (26 atoms, 48 k-points, 448-point k-mesh for the density of states): 2.2 to 2.6 min each on 16 vCPUs (AMD EPYC).", "Of these, the runs added for the analysis of the shells (methods run: r²SCAN) used 35 vCPU-minutes.", "Of these, the runs added for the analysis of the band edges (methods run: r²SCAN) used 41 vCPU-minutes.", "A calculation may also rest on runs that weren't added for it."]}}